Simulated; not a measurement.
{"film": "amorphous In–Ga oxide (In:Ga = 1:2)", "defect": "one added O", "series": "Added O atoms in amorphous In–Ga oxide (In:Ga = 1:2), from site to site", "method": "Plane-wave PAW DFT in our DFT code, at the one k-point (¼, ¼, ¼) and at the film's own fixed lattice. r²SCAN found the structures, with the middle of a smooth cutoff at 330 eV in the searches and then at 540 eV. HSE06, DD-PBE0 and HISS are single points at those structures, at 510 eV. DD-PBE0 has 1/ε∞ = 0.284 of exact exchange, by the film's calculated ε∞, and HISS is a double range-separated hybrid. An even number of electrons was relaxed without spin, and then tested for a lower magnetic state in r²SCAN, but in the hybrids only at a peroxide's saddles with a narrow gap. \"HSE06, relaxed\" is no single point, but has each structure converged again in HSE06. At each charge DFT relaxed starting structures about the site. Where a first round of those gave a form of the wanted sort, with an even number of electrons, a learned potential proposed more. The lowest form of that sort was taken, which needn't be the lowest in the cell. Where hops were searched, it then settled, step by step, into any lower minimum that it reaches with its charge kept, either over less than 0.2 eV or, if that minimum is no hop away, by a way no higher than its lowest hop. The film wasn't annealed about it. At −2 the added O is an oxide ion like the rest, and is taken to be the one that is left over when all O are matched to the perfect film's sites by the least movement. At 0 two O are bonded, as a peroxide. The first starts lay within about 3.5 Å of the chosen O, and were followed wherever they relaxed to. The charge −1, which has one hole within 4.2 Å of the added O, was searched from their forms. A single hole counts as trapped if two atoms have at least 0.45 of its spin in r²SCAN, by Hirshfeld's moments. r²SCAN tends to spread a hole, and to distort the film too little about it. It may find none where a hybrid would, and the hybrids' single points may bind one too weakly. That, or a missed form, would make the correlation energy U too low. So a hole was also relaxed in HSE06 directly, with the metals pushed back from one O near the defect, and the spin set there. It began from r²SCAN's lowest minimum, or from the form with no hole, and r²SCAN's starts may include its result. In \"HSE06, relaxed\", levels and comparisons between sites take the lower of the two forms, unless that hole went over 4.2 Å away. Where it's over 0.1 eV the lower, those comparisons leave out the other methods' values that involve this charge, as a film's means always do. They leave out those values in every method where HSE06's hole didn't stay at the defect, and r²SCAN's lies over 0.2 eV above one that spread or went elsewhere. A hop moves the defect by over 1.5 Å, or changes which anions are bonded to each other. It keeps its charge all the way, and in r²SCAN has a barrier back of at least 0.15 eV. Ways on which the charge leaves for a band weren't aimed at, and don't count. An oxide ion often moves by pushing on the next, so any O within 3 Å of it may make that move. But where the spare's own place moves no more than 1.5 Å, it's called a rearrangement, and isn't ranked among the ion's hops. A peroxide's paths were searched without spin, so a lower one on which its two holes part would be missed. A hop's barrier is r²SCAN's highest saddle over the start, with no zero-point energy or correction for images. Where it has several, those within 0.1 eV of that one were tested too, and some lower ones, as where its prefactor is large. So was every saddle at which a peroxide's bond is over 1.6 Å long, or shared with a third O, as the hybrids raise those. Its rate adds the waiting time over any of them that lengthens the wait by a quarter or more in some method. An untested one may still be the slowest. A rate is along that one way, and counts no time in any minimum but the start. A hop's end may fall further. A single hop may be undone, so these aren't the activation energies of diffusion. Climbing-image nudged elastic bands (NEBs) ran towards the likeliest neighbouring minima. A saddle was sought at each hump, and any that converged was relaxed down both sides, until saddles, or NEBs with no hump, joined the two ends, or a few rounds had run. The lowest hops found are given, with each sort of end in turn. Rates are from harmonic transition-state theory with quantum modes and no thermal expansion, times Skodje and Truhlar's tunnelling factor for a parabolic barrier. A prefactor is one saddle's rate divided by exp(−barrier/kT), so it includes the zero-point energy, which the barrier leaves out. Every method's rate has r²SCAN's prefactor, in which any other mode within 15 cm⁻¹ of zero counts as 15. The modes are the whole cell's, at the lower cutoff. Structures and charges are r²SCAN's. A way that was still unjoined after a few rounds of NEBs was dropped, unless those put it under every joined hop, in which case more were run. In, Ga and Zn count as bonded to O, F or N within 2.65, 2.35 and 2.5 Å, and to Cl within 0.35 more. Two anions are bonded within 2.1 Å, or 2.3 with Cl. A metal's count of O leaves out an added O₂. Its bond to O is broken or made if it passes that length by 0.15 Å on both sides.", "film's_making": "The film is modelled by 8 cubic, periodic and stoichiometric cells of 180 atoms, with no surface and no hydrogen of their own. A learned potential cooled each from a melt, at 10 K/ps from 1,900 to 700 K, at no pressure. r²SCAN relaxed the cells to zero pressure, though a cube keeps a shear stress of about 1 GPa, and aged them: it put a vacancy (neutral, and +2) or a proton at each O, or a hydride beside each metal atom, relaxed, undid that and relaxed again, and kept any form that was over 0.04 eV lower with no O–O or metal–metal bond. A wider search can still find lower ones. A sputtered or ALD film isn't made so, and its structure may differ.", "known_errors": "At 14 sites of seven such defects in two compositions, r²SCAN's search was repeated with about twice the starts and paths. Two, of F and Cl in an O's place, found lower starts and hadn't ended. Of the others' 14 lowest barriers, eight stayed within 0.05 eV, and six fell, by 3 to 23%, so a lower hop is often missed. Converged again in cells four times as large, in r²SCAN at the lower cutoff, 13 barriers moved by 0.06 eV (root mean square; 4% of their mean), and one of them by about 20%. Another, which moves 26 atoms, didn't converge there. At the same structures, 94 r²SCAN barriers, none of them O₂'s, differed in VASP by 0.05 eV (root mean square; 4% of their mean), and the oxide ion's by 9%. Against the RPA at the same structures, 131 barriers of F, Cl, N₂ and the oxide ion differed by 8% in r²SCAN, 4% in HSE06, 5% in DD-PBE0 and 14% in HISS (root mean squares, over their mean of 1.3 eV). But 31 of a peroxide were on average 5% under the RPA's in r²SCAN, and 28% over it in HSE06, 33% in DD-PBE0 and 55% in HISS. These defects' prefactors weren't tested, and nor was the harmonic approximation.", "lab_check": "We know of no measured barrier or rate that is surely this defect's, so these values are unchecked.", "cell": {"atoms": "In24 Ga48 O108", "side_Å": 12.97, "film's_density_g/cm³": 5.82}, "site": "cell 3, site 164, an O that was chosen at random, apart from its cell's others", "charges": [{"charge": "−2", "start": {"it_is": "an oxide ion", "its_anions": [{"atom": "O", "its_metals_(and_how_many_O_each_has)": "Ga at 1.97 Å (5 O), Ga at 2.03 Å (5 O), In at 2.08 Å (6 O), In at 2.36 Å (6 O)", "Bader_charge_e": -1.34}]}, "other_charges'_lowest_forms,_with_electrons_at_the_conduction_edge": {"0": {"away_Å": 4.6, "over_this_start,_with_that_move_but_no_barrier_eV": {"r²SCAN": 1.99, "HSE06": 2.34, "DD-PBE0": 3.24, "HISS": 3.28, "HSE06, relaxed": 2.41}}, "−1": {"away_Å": 0.3, "over_this_start,_with_that_move_but_no_barrier_eV": {"r²SCAN": 1.3, "HSE06": 1.7, "DD-PBE0": 2.17, "HISS": 2.26, "HSE06, relaxed": 1.73}}}, "search": "43 relaxations at neighbouring places, 25 NEBs and 26 saddles, some of which may be the same", "hops": [{"hop": "the spare oxide ion moves on", "the_spare's_place_moves,_whichever_O_takes_it,_by_Å": 3.44, "saddles_on_the_way": 2, "film's_change": {"furthest_move": "O by 2.27 Å", "move_over_0.5_Å": "8 O and 2 Ga", "bonds_broken": "3 In–O and 5 Ga–O", "bonds_made": "3 In–O and 5 Ga–O"}, "saddle": {"its_unstable_mode_moves_most": "O", "moving_O's_metals": "Ga at 1.86 Å (5 O), In at 2.10 Å (6 O), Ga at 2.31 Å (5 O), In at 2.42 Å (6 O)", "atoms_within_3.5_Å_of_the_moving_O_xyz": "O 0.00 0.00 0.00; Ga 0.21 -1.30 -1.31; In 0.50 -0.56 1.96; Ga -1.63 1.48 0.72; In 1.06 1.61 -1.46; O -0.44 0.36 -2.49; O -0.47 1.32 2.22; O 1.55 -2.21 -0.21; O -0.61 2.67 -0.37; O -2.67 0.83 -0.67; O 2.04 2.37 0.20; O -1.04 -2.63 -1.57; O 1.35 -1.42 -2.77; O 2.48 0.39 2.30; Ga -2.14 1.14 -2.41; O -1.36 -1.30 2.94", "imaginary_wavenumber_cm⁻¹": 84}, "end": {"it_is": "an oxide ion", "its_anions": [{"atom": "O", "its_metals_(and_how_many_O_each_has)": "Ga at 1.94 Å (5 O), Ga at 1.95 Å (5 O), In at 2.26 Å (7 O)", "Bader_charge_e": -1.33}]}, "end_over_the_start_eV": {"r²SCAN": -0.15, "HSE06": -0.09, "DD-PBE0": -0.07, "HISS": 0.02, "HSE06, relaxed": -0.08}, "barrier_eV": {"r²SCAN": 0.38, "HSE06": 0.36, "DD-PBE0": 0.35, "HISS": 0.35, "HSE06, relaxed": 0.36}, "barrier's_range_across_methods": {"eV": 0.03, "percent_of_their_mean": 9}, "zero-point_change_eV": 0.01, "rates": {"100 °C": {"prefactor_THz": 1.7, "log10_of_the_rate_per_second": {"r²SCAN": 7.1, "HSE06": 7.3, "DD-PBE0": 7.4, "HISS": 7.5, "HSE06, relaxed": 7.3}, "range_in_decades": 0.4}, "250 °C": {"prefactor_THz": 1.9, "log10_of_the_rate_per_second": {"r²SCAN": 8.6, "HSE06": 8.8, "DD-PBE0": 8.9, "HISS": 8.9, "HSE06, relaxed": 8.8}, "range_in_decades": 0.3}, "400 °C": {"prefactor_THz": 2.0, "log10_of_the_rate_per_second": {"r²SCAN": 9.5, "HSE06": 9.6, "DD-PBE0": 9.6, "HISS": 9.7, "HSE06, relaxed": 9.6}, "range_in_decades": 0.2}}}, {"hop": "the spare oxide ion moves on", "the_spare's_place_moves,_whichever_O_takes_it,_by_Å": 6.65, "saddles_on_the_way": 1, "film's_change": {"furthest_move": "O by 2.66 Å", "move_over_0.5_Å": "5 O", "bonds_broken": "4 In–O and 3 Ga–O", "bonds_made": "2 In–O and 4 Ga–O"}, "saddle": {"its_unstable_mode_moves_most": "O", "moving_O's_metals": "Ga at 1.80 Å (4 O), Ga at 1.87 Å (5 O)", "atoms_within_3.5_Å_of_the_moving_O_xyz": "O 0.00 0.00 0.00; Ga 1.67 -0.04 0.68; Ga -0.54 1.41 -1.10; O -0.94 2.40 0.63; O 0.48 0.69 -2.52; O -2.19 0.49 -1.48; Ga -1.68 1.21 1.86; O 1.95 -1.83 0.77; In -2.58 -1.21 -0.30; O -1.51 -2.20 1.18; In 0.49 -1.33 -2.64; O 1.91 1.11 2.08; O -0.12 -2.85 -1.39; In 0.28 -3.20 0.62; O -0.65 0.41 3.22; O -3.09 0.14 1.28; O 3.41 0.69 -0.03", "imaginary_wavenumber_cm⁻¹": 106}, "end": {"it_is": "an oxide ion", "its_anions": [{"atom": "O", "its_metals_(and_how_many_O_each_has)": "Ga at 1.88 Å (4 O), Ga at 1.92 Å (5 O), Ga at 1.97 Å (5 O), In at 2.60 Å (6 O)", "Bader_charge_e": -1.32}]}, "end_over_the_start_eV": {"r²SCAN": 0.2, "HSE06": 0.24, "DD-PBE0": 0.25, "HISS": 0.35, "HSE06, relaxed": 0.24}, "barrier_eV": {"r²SCAN": 1.36, "HSE06": 1.39, "DD-PBE0": 1.42, "HISS": 1.58, "HSE06, relaxed": 1.38}, "barrier's_range_across_methods": {"eV": 0.21, "percent_of_their_mean": 15}, "zero-point_change_eV": -0.02, "rates": {"100 °C": {"prefactor_THz": 15.0, "log10_of_the_rate_per_second": {"r²SCAN": -5.2, "HSE06": -5.6, "DD-PBE0": -6.0, "HISS": -8.1, "HSE06, relaxed": -5.5}, "range_in_decades": 2.9}, "250 °C": {"prefactor_THz": 15.0, "log10_of_the_rate_per_second": {"r²SCAN": 0.0, "HSE06": -0.2, "DD-PBE0": -0.5, "HISS": -2.0, "HSE06, relaxed": -0.1}, "range_in_decades": 2.1}, "400 °C": {"prefactor_THz": 15.0, "log10_of_the_rate_per_second": {"r²SCAN": 3.0, "HSE06": 2.8, "DD-PBE0": 2.5, "HISS": 1.4, "HSE06, relaxed": 2.8}, "range_in_decades": 1.6}}}], "barriers_of_the_other_hops_that_were_found,_in_r²SCAN_at_the_lower_cutoff_eV": [1.64, 2.22, 2.24, 2.43], "notes": ["r²SCAN's search also met a minimum 0.15 eV under the start, with the defect 3.4 Å away and 11 of the atoms moved by over 0.5 Å."]}, {"charge": "0", "start": {"it_is": "a peroxide ion", "bonds": ["O–O at 1.467 Å"], "its_anions": [{"atom": "O", "its_metals_(and_how_many_O_each_has)": "Ga at 2.01 Å (5 O), Ga at 2.10 Å (6 O), In at 2.45 Å (7 O)", "Bader_charge_e": -0.76}, {"atom": "O", "its_metals_(and_how_many_O_each_has)": "Ga at 1.94 Å (5 O), In at 2.33 Å (7 O)", "Bader_charge_e": -0.68}]}, "other_charges'_lowest_forms,_with_electrons_at_the_conduction_edge": {"−1": {"away_Å": 4.4, "over_this_start,_with_that_move_but_no_barrier_eV": {"r²SCAN": -0.69, "HSE06": -0.64, "DD-PBE0": -1.07, "HISS": -1.02, "HSE06, relaxed": -0.68}}, "−2": {"away_Å": 4.6, "over_this_start,_with_that_move_but_no_barrier_eV": {"r²SCAN": -1.99, "HSE06": -2.34, "DD-PBE0": -3.24, "HISS": -3.28, "HSE06, relaxed": -2.41}}}, "search": "36 relaxations at neighbouring places, 14 NEBs and 20 saddles, some of which may be the same", "hops": [{"hop": "the O–O bond passes to another pair of O", "saddles_on_the_way": 2, "film's_change": {"furthest_move": "O by 2.35 Å", "move_over_0.5_Å": "3 O", "bonds_broken": "1 In–O and 2 Ga–O", "bonds_made": "1 In–O and 1 Ga–O"}, "saddle": {"its_unstable_mode_moves_most": "O", "bonds": ["O–O at 1.823 Å", "O–O at 1.988 Å"], "its_anions": [{"atom": "O", "its_metals_(and_how_many_O_each_has)": "Ga at 2.13 Å (6 O), In at 2.14 Å (6 O), In at 2.20 Å (7 O)", "Bader_charge_e": -1.01}, {"atom": "O", "its_metals_(and_how_many_O_each_has)": "Ga at 1.99 Å (5 O), Ga at 2.01 Å (5 O), In at 2.23 Å (6 O)", "Bader_charge_e": -1.1}, {"atom": "O", "its_metals_(and_how_many_O_each_has)": "Ga at 1.89 Å (5 O), Ga at 2.19 Å (6 O)", "Bader_charge_e": -0.67}], "moving_O's_metals": "Ga at 1.89 Å (5 O), Ga at 2.19 Å (6 O)", "atoms_within_3.5_Å_of_the_moving_O_xyz": "O 0.00 0.00 0.00; O -1.28 -1.28 0.17; Ga 0.13 -0.02 1.88; O 1.57 1.20 -0.25; Ga 0.67 -2.08 -0.16; O -0.57 1.79 1.92; O 0.89 -1.65 -1.92; O 0.82 -1.89 1.73; In -2.52 -0.33 -1.28; In 2.48 -0.22 -1.71; Ga -1.71 2.46 0.64; O 1.90 0.43 2.41; O -0.81 2.85 -0.94; O -2.98 1.30 0.05; O -1.19 -0.75 2.99; O 2.74 -1.85 -0.16; Ga 1.10 3.10 -0.60; O -1.59 0.44 -2.99", "imaginary_wavenumber_cm⁻¹": 321}, "end": {"it_is": "a peroxide ion", "bonds": ["O–O at 1.489 Å"], "its_anions": [{"atom": "O", "its_metals_(and_how_many_O_each_has)": "Ga at 1.90 Å (5 O), In at 2.30 Å (7 O)", "Bader_charge_e": -0.7}, {"atom": "O", "its_metals_(and_how_many_O_each_has)": "In at 2.15 Å (7 O), In at 2.25 Å (7 O)", "Bader_charge_e": -0.76}]}, "end_over_the_start_eV": {"r²SCAN": 0.52, "HSE06": 0.53, "DD-PBE0": 0.52, "HISS": 0.52, "HSE06, relaxed": 0.53}, "barrier_eV": {"r²SCAN": 0.97, "HSE06": 1.33, "DD-PBE0": 1.41, "HISS": 1.65, "HSE06, relaxed": 1.33}, "barrier's_range_across_methods": {"eV": 0.68, "percent_of_their_mean": 51}, "zero-point_change_eV": -0.03, "other_saddles_that_slow_it": [{"over_r²SCAN's_highest_eV": {"r²SCAN": 0.0, "HSE06": -0.4, "DD-PBE0": -0.48, "HISS": -0.74}, "imaginary_wavenumber_cm⁻¹": 263, "zero-point_change_eV": 0.0, "prefactor_THz": {"100 °C": 14.0, "250 °C": 15.0, "400 °C": 15.0}}], "rates": {"100 °C": {"prefactor_THz": 7.2, "log10_of_the_rate_per_second": {"r²SCAN": -0.4, "HSE06": -5.1, "DD-PBE0": -6.2, "HISS": -9.4, "HSE06, relaxed": -5.1}, "range_in_decades": 9.0}, "250 °C": {"prefactor_THz": 6.3, "log10_of_the_rate_per_second": {"r²SCAN": 3.3, "HSE06": 0.0, "DD-PBE0": -0.8, "HISS": -3.0, "HSE06, relaxed": 0.0}, "range_in_decades": 6.4}, "400 °C": {"prefactor_THz": 5.9, "log10_of_the_rate_per_second": {"r²SCAN": 5.4, "HSE06": 2.8, "DD-PBE0": 2.2, "HISS": 0.5, "HSE06, relaxed": 2.8}, "range_in_decades": 4.9}}, "notes": ["Its rates count the other saddle given too, while the barrier and the prefactor beside them are those of r²SCAN's highest alone. A height over it is from single points at both saddles, as the search left them, with spin tested only at a narrow gap. Relaxed HSE06 takes HSE06's."]}], "barriers_of_the_other_hops_that_were_found,_in_r²SCAN_at_the_lower_cutoff_eV": [1.37, 1.53, 1.57, 1.75, 1.77, 1.89, 1.99, 2.0], "notes": ["In r²SCAN, HSE06, DD-PBE0, HISS and relaxed HSE06, another charge's lowest form lies under the top of every hop that was found, so it may sooner change its charge in a film that has free electrons. Doing so in place may take more."]}], "note_on_the_runs": "A run of rough relaxations has up to four, with the time of all and the steps of the longest.", "run_times": ["rough r²SCAN relaxations of a search, in our DFT code, 21 runs (181 atoms): 247 to 1,679 s each on 4 vCPUs (AMD EPYC, AMD EPYC 9755, Intel Xeon).", "rough r²SCAN bands, with their saddles and descents, in our DFT code, 39 runs (181 atoms): 207 to 10,252 s each on 4 vCPUs (AMD EPYC, AMD EPYC 9755, Intel Xeon).", "r²SCAN saddle search and single point, in our DFT code, 3 runs (181 atoms): 500 to 595 s each on 8 vCPUs (AMD EPYC 9755, Intel Xeon).", "single points in HSE06, DD-PBE0, HISS, with the search for lower states, in our DFT code, 6 runs (181 atoms): 38 to 53 s each on one H100.", "HSE06 saddle search and single point, in our DFT code, 3 runs (181 atoms): 29 to 34 s each on one H100.", "r²SCAN relaxation and single point, in our DFT code, 3 runs (181 atoms): 297 to 357 s each on 8 vCPUs (AMD EPYC 9755, Intel Xeon 6975P-C).", "HSE06 relaxation and single point, in our DFT code, 3 runs (181 atoms): 22 to 25 s each on one H100.", "the whole cell's rough r²SCAN force constants, by finite differences, in our DFT code, 5 runs (181 atoms): 191 to 218 s each on one H100.", "the whole cell's rough r²SCAN force constants, by finite differences, in our DFT code (181 atoms): 13,004 s on 4 vCPUs (AMD EPYC).", "single points in r²SCAN, HSE06, DD-PBE0, HISS, with the search for lower states, in our DFT code, 2 runs (181 atoms): 58 s each on one H100."]}